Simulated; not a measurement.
{"series": "Paramagnetic pairs with an interstitial F in monoclinic ZrO₂, at the charge -1", "what_changes": "its partner (a small v is a vacancy)", "about": "These values are gathered from the members' own records, and the series may have further members that aren't given here. A pair of members is compared in the methods that have both. The methods disagree on it if two put it in opposite orders, each by more than any stated margin, and it's otherwise too close to tell if one is within that margin. Signs are counted likewise. A percentage is null where the mean size is within the margin. Agreement between methods doesn't show that they're right.", "quantities": [{"quantity": "the principal hyperfine coupling of ¹⁷O, for the shell and along the axis where it's largest in HSE06, in MHz", "methods_and_checks": ["These are calculated by DFT in VASP, in HSE06, a dielectric-dependent PBE0, r²SCAN and PBEsol, all at HSE06's static structure, with no spin–orbit coupling. Even in the hybrids, a small isotropic part can be off by tens of per cent or more for that reason, as each record's tests on radicals show. Each cell has one k-point. For the same spin density a coupling goes as 1/S. Against measured couplings, HSE06's median error in size was 7% for nuclei other than transition-metal guests' own, which passed our check, and 39% for those, which missed it: d³ and d⁵ ions were too small, and the d⁷ and d⁸ ions of Co, Ni and Cu too large."], "members": [{"member": "Al_Zr, S = 1/2", "note": "a small coupling of Zr is rough; never the lowest charge", "HSE06": -255.0, "DD-PBE0": -246.0, "r²SCAN": -277.0, "PBEsol": -203.0}, {"member": "Cl_O, S = 1/2", "note": "on site 2 of O's 2 kinds (3 Zr at a mean 2.09 Å in the crystal); a small coupling of Zr is rough; the PAW file's error in its metal's a is large", "HSE06": -11.3, "DD-PBE0": -11.2, "r²SCAN": -14.6, "PBEsol": -8.93}, {"member": "F_O, S = 1/2", "note": "on site 2 of O's 2 kinds (3 Zr at a mean 2.09 Å in the crystal); a small coupling of Zr is rough; the PAW file's error in its metal's a is large", "HSE06": -7.84, "DD-PBE0": -7.97, "r²SCAN": -10.6, "PBEsol": -7.1}, {"member": "Ga_Zr, S = 1/2", "note": "a small coupling of Zr is rough; never the lowest charge", "HSE06": -256.0, "DD-PBE0": -247.0, "r²SCAN": -279.0, "PBEsol": -204.0}, {"member": "H_i, S = 1/2", "note": "a small coupling of Zr is rough; the PAW file's error in its metal's a is large; never the lowest charge", "HSE06": -11.6, "DD-PBE0": -11.5, "r²SCAN": -14.8, "PBEsol": -8.79}, {"member": "N_O, S = 1/2", "note": "on site 2 of O's 2 kinds (3 Zr at a mean 2.09 Å in the crystal); a small coupling of Zr is rough; never the lowest charge", "HSE06": -53.9, "DD-PBE0": -53.8, "r²SCAN": -59.3, "PBEsol": -55.1}, {"member": "Nb_Zr, S = 1/2", "note": "a small coupling of Zr is rough; the PAW file's error in its metal's a is large", "HSE06": -9.01, "DD-PBE0": -9.05, "r²SCAN": -11.9, "PBEsol": -8.45}, {"member": "Sc_Zr, S = 1/2", "note": "a small coupling of Zr is rough; never the lowest charge", "HSE06": -299.0, "DD-PBE0": -289.0, "r²SCAN": -326.0, "PBEsol": -234.0}], "agreement": {"margin": 1.0, "all methods": {"on_each_member's_sign": {"agree": 8, "disagree": 0}, "on_each_pair's_order": {"agree": 24, "disagree": 0, "too_close_to_tell": 4}}, "DD-PBE0 against HSE06": {"on_each_member's_sign": {"agree": 8, "disagree": 0}, "on_each_pair's_order": {"agree": 26, "disagree": 0, "too_close_to_tell": 2}, "mean_difference": 3.52, "mean_absolute_difference_as_percent_of_the_mean_size": 3.2, "mean_absolute_difference_in_changes_between_members_as_percent_of_their_mean_size": 3.5}, "r²SCAN against HSE06": {"on_each_member's_sign": {"agree": 8, "disagree": 0}, "on_each_pair's_order": {"agree": 26, "disagree": 0, "too_close_to_tell": 2}, "mean_difference": -11.2, "mean_absolute_difference_as_percent_of_the_mean_size": 9.9, "mean_absolute_difference_in_changes_between_members_as_percent_of_their_mean_size": 8.1}, "PBEsol against HSE06": {"on_each_member's_sign": {"agree": 8, "disagree": 0}, "on_each_pair's_order": {"agree": 24, "disagree": 0, "too_close_to_tell": 4}, "mean_difference": 21.8, "mean_absolute_difference_as_percent_of_the_mean_size": 19.6, "mean_absolute_difference_in_changes_between_members_as_percent_of_their_mean_size": 21.6}}}, {"quantity": "the principal hyperfine coupling of ⁹¹Zr, for the shell and along the axis where it's largest in HSE06, in MHz", "methods_and_checks": ["These are calculated by DFT in VASP, in HSE06, a dielectric-dependent PBE0, r²SCAN and PBEsol, all at HSE06's static structure, with no spin–orbit coupling. Even in the hybrids, a small isotropic part can be off by tens of per cent or more for that reason, as each record's tests on radicals show. Each cell has one k-point. For the same spin density a coupling goes as 1/S. Against measured couplings, HSE06's median error in size was 7% for nuclei other than transition-metal guests' own, which passed our check, and 39% for those, which missed it: d³ and d⁵ ions were too small, and the d⁷ and d⁸ ions of Co, Ni and Cu too large."], "members": [{"member": "Al_Zr, S = 1/2", "note": "a small coupling of Zr is rough; never the lowest charge", "HSE06": 14.3, "DD-PBE0": 14.1, "r²SCAN": 12.5, "PBEsol": 10.5}, {"member": "Cl_O, S = 1/2", "note": "on site 2 of O's 2 kinds (3 Zr at a mean 2.09 Å in the crystal); a small coupling of Zr is rough; the PAW file's error in its metal's a is large", "HSE06": 98.0, "DD-PBE0": 103.0, "r²SCAN": 78.8, "PBEsol": 59.8}, {"member": "F_O, S = 1/2", "note": "on site 2 of O's 2 kinds (3 Zr at a mean 2.09 Å in the crystal); a small coupling of Zr is rough; the PAW file's error in its metal's a is large", "HSE06": 127.0, "DD-PBE0": 133.0, "r²SCAN": 107.0, "PBEsol": 76.0}, {"member": "Ga_Zr, S = 1/2", "note": "a small coupling of Zr is rough; never the lowest charge", "HSE06": 14.8, "DD-PBE0": 13.7, "r²SCAN": 13.1, "PBEsol": 11.1}, {"member": "H_i, S = 1/2", "note": "a small coupling of Zr is rough; the PAW file's error in its metal's a is large; never the lowest charge", "HSE06": 83.4, "DD-PBE0": 87.7, "r²SCAN": 68.7, "PBEsol": 54.3}, {"member": "N_O, S = 1/2", "note": "on site 2 of O's 2 kinds (3 Zr at a mean 2.09 Å in the crystal); a small coupling of Zr is rough; never the lowest charge", "HSE06": -11.8, "DD-PBE0": -12.1, "r²SCAN": -10.1, "PBEsol": -12.2}, {"member": "Nb_Zr, S = 1/2", "note": "a small coupling of Zr is rough; the PAW file's error in its metal's a is large", "HSE06": -8.77, "DD-PBE0": -9.31, "r²SCAN": -8.44, "PBEsol": -10.3}, {"member": "Sc_Zr, S = 1/2", "note": "a small coupling of Zr is rough; never the lowest charge", "HSE06": -17.9, "DD-PBE0": -18.6, "r²SCAN": -19.2, "PBEsol": -20.5}], "agreement": {"margin": 1.0, "all methods": {"on_each_member's_sign": {"agree": 8, "disagree": 0}, "on_each_pair's_order": {"agree": 27, "disagree": 0, "too_close_to_tell": 1}}, "DD-PBE0 against HSE06": {"on_each_member's_sign": {"agree": 8, "disagree": 0}, "on_each_pair's_order": {"agree": 27, "disagree": 0, "too_close_to_tell": 1}, "mean_difference": 1.56, "mean_absolute_difference_as_percent_of_the_mean_size": 4.8, "mean_absolute_difference_in_changes_between_members_as_percent_of_their_mean_size": 5.0}, "r²SCAN against HSE06": {"on_each_member's_sign": {"agree": 8, "disagree": 0}, "on_each_pair's_order": {"agree": 27, "disagree": 0, "too_close_to_tell": 1}, "mean_difference": -7.08, "mean_absolute_difference_as_percent_of_the_mean_size": 16.2, "mean_absolute_difference_in_changes_between_members_as_percent_of_their_mean_size": 15.8}, "PBEsol against HSE06": {"on_each_member's_sign": {"agree": 8, "disagree": 0}, "on_each_pair's_order": {"agree": 27, "disagree": 0, "too_close_to_tell": 1}, "mean_difference": -16.3, "mean_absolute_difference_as_percent_of_the_mean_size": 34.7, "mean_absolute_difference_in_changes_between_members_as_percent_of_their_mean_size": 33.5}}}]}